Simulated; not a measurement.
{"material": "P6₃/mmc AlTi₄N₃(0001) on I4/mmm XeF₂(110)", "family": "metals on semiconductors and insulators", "design": {"substrate": "XeF2", "film": "AlTi4N3", "fit": 1}, "method": "Our DFT code. r²SCAN+rVV10 with PAW at 480 eV and a dipole correction, on two stoichiometric slabs that meet at one interface, in vacuum. A metal's slab is about 12 Å thick, and another's about 18 to 22 Å, or less in the densest crystals. The learned potential PET-MAD, with D3, thins the strained film, relaxes each slab's far face, and searches the placings of a few stored endings. It moves a magnetic metal, and some other magnets, only as a whole, and those thin as a usual metal does. For up to three pairs of endings, DFT then relaxes up to 6 Å on each side of the interface, with the rest of the film rigid, and the same atoms of each slab alone. The values are those of the pair with the highest work of separation less the cost of its two cuts, which is the potential's less what the bare slabs gain in DFT. Band edges are the unstrained bulk crystals' in HSE06, plus spin–orbit shifts from r²SCAN in VASP where an element is as heavy as Cu (in a magnet, only with Se, Br, Te or I). They are lined up by the atoms' potentials in each slab's middle, and followed to the interface along any field there. Where a metal's carriers enter r²SCAN's own bands, they are read just behind the relaxed atoms. The crystals were relaxed once beforehand in VASP's r²SCAN+rVV10, and PET-MAD ranked their faces.", "check_against_measurements": {"summary": "The barriers were compared with published measurements on 249 pairs, whatever face was measured and with a pair's two barriers related by its measured gap, and were 0.45 eV off for electrons and 0.53 for holes (root mean square), with the largest misses on wide gaps. Their differences between two substrates under one metal beat predicting none, though for electrons only narrowly without the gaps of over 5 eV, but those between two metals on one substrate didn't: they were 0.44 eV off against 0.38, though 70% of those measured at 0.2 eV or more had the right sign. The works were compared with those of 62 pairs, mostly from liquid drops on ceramics or glass and then raised by 28% (the median by which the solid metals' calculated surface energies exceed their liquids' measured surface tensions), and were 0.76 J/m² too high on average, most of all on nitrides, SiC and diamond, and their differences were worse than predicting none (1.04 against 0.54 J/m²). The dipole is unchecked. Where two metals' barriers were calculated to differ by 0.65 eV or more, the measured difference was typically a third of that, so a ranking of metals is the calculation's, and may not hold in real contacts. The 25 electron barriers that were calculated at 0.6 eV or less, with 1.5 eV or more for holes, were 0.5 eV too low on average. About a fifth of the library was added after this comparison: most of its magnets, ordered alloys and semimetals, every crystal of over 24 atoms, and those with Pr, Nd or a noble gas. Eleven electron barriers with those metals, seven of them Cr's, were then 0.77 eV off, or 0.43 without Cr on BN, which was 2.2 eV too low. Three more were stopped unfinished.", "properties": {"electron barrier": {"bar": "missed, with an error in a change of substrate of 0.63 eV, against a bar of 0.40 and 1.31 for predicting no change", "least_change_taken_as_resolved": "0.65 eV"}, "hole barrier": {"bar": "missed, with an error in a change of substrate of 0.80 eV, against a bar of 0.40 and 1.71 for predicting no change", "least_change_taken_as_resolved": "0.8 eV"}}, "failed": {"a barrier's change between two metals on one substrate": "an error of 0.44 eV, against a bar of 0.40 and 0.38 for predicting no change", "work of separation": "an error in a change of 1.04 J/m², against a bar of 0.45 and 0.54 for predicting no change"}}, "known_limit": "Against measurements of liquid metals on crystals with a gap, this method's works of separation did worse than predicting no change. They are those of ideal, clean faces, and can be many times the measured ones, above all on diamond, SiC and nitrides. Our DFT code often warns that a k-mesh, which is shifted off Γ, lacks the crystal's symmetry. For 107 bulk crystals with that warning, the HSE06 gaps were within 0.1 eV of VASP's. Its effect on the slabs is untested.", "no_result": "In the learned potential PET-MAD the two crystals' atoms mix at once, so the search found no abrupt interface.", "run_times": ["HSE06 band edges of a bulk crystal in our DFT code (3 atoms): 7 s on 16 vCPUs (AMD EPYC).", "r²SCAN+rVV10 potentials and edges of a bulk crystal in our DFT code (3 atoms): 5 s on 16 vCPUs (AMD EPYC)."]}